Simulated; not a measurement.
{"formula": "Ni3Sb5Te", "space_group": "P2/m", "property": "orbital make-up of the electronic states", "method": {"name": "r²SCAN, with Löwdin's projections of the states", "program": "our DFT code", "known_error": "In our tests on 61 crystals, our DFT code and VASP agreed within 0.05 eV on a centre and 1 point on a share nine times in ten, but another choice of orbitals often changes a share by 10 to 60% of itself, and typically moves a centre by 0.1 eV, or by 0.3 for an early metal's d and 0.7 for a metal's p."}, "notes": ["Our DFT code projects the states on free atoms' orbitals, made orthogonal by Löwdin's method, and our own script averages over energy, so counts and shares are approximate.", "A shell's centre is the mean energy of the middle 80% of its filled states, over all its element's atoms, and its marks are the means around their 10% and 90% points. Its count includes its share of the bonds, so a formally empty shell has one too.", "Energies are from the Fermi level, and states are counted down to −12 eV, or −17 for Sb 5s, Sb 5p, Te 5s and Te 5p. A shell may have gaps between its marks, so its centre is a mean and needn't be a level. Weight in a distant band can pull a mark far out, and the centre too.", "Densities of states are of both spins, and are converged to about 5%, except beside narrow peaks and in dips. Those at the Fermi level are averaged over about 0.1 eV, so beside a steep edge they take in its tail.", "The rest of the states lies in shells that aren't named, such as most elements' outer s, or in no orbital, as between the atoms. Most metals' empty p shells aren't projected on, so their neighbours' counts and shares take in part of that weight.", "These states are calculated without spin–orbit coupling, which would split Sb 5p and Te 5p."], "structure": {"cell": {"a": 6.289, "b": 3.897, "c": 15.728, "beta": 90.13}, "sites": [["Ni", "1a", 0, 0, 0], ["Ni", "1h", 0.5, 0.5, 0.5], ["Ni", "2m", 0.0008, 0, 0.3332], ["Ni", "2n", 0.4981, 0.5, 0.8323], ["Sb", "2m", 0.361, 0, 0.591], ["Sb", "2m", 0.3619, 0, 0.9275], ["Sb", "2m", 0.3643, 0, 0.2615], ["Sb", "2n", 0.1401, 0.5, 0.4268], ["Sb", "2n", 0.1452, 0.5, 0.0913], ["Te", "2n", 0.1357, 0.5, 0.7606]], "relaxed_in": "r²SCAN", "starting_structure": "a guess, made by putting other elements into another crystal's structure, and relaxing or resizing it with learned potentials"}, "values": {"filled_shells": {"Ni 3d": {"electrons_per_atom": 8.9, "centre_eV": -2.51, "lower_mark_eV": -3.8, "upper_mark_eV": -1.6}, "Sb 5s": {"electrons_per_atom": 1.8, "centre_eV": -9.49, "lower_mark_eV": -11.7, "upper_mark_eV": -4.5}, "Sb 5p": {"electrons_per_atom": 3.3, "centre_eV": -3.43, "lower_mark_eV": -7.3, "upper_mark_eV": -1.0}, "Te 5s": {"electrons_per_atom": 1.8, "centre_eV": -12.13, "lower_mark_eV": -13.3, "upper_mark_eV": -6.9}, "Te 5p": {"electrons_per_atom": 4.2, "centre_eV": -3.97, "lower_mark_eV": -6.8, "upper_mark_eV": -1.3}}, "states_at_the_fermi_level_per_eV_per_atom": 0.4, "mean_states_per_eV_per_atom_in_ranges_from_the_fermi_level": {"−1.5 to 0 eV": 0.43, "−0.3 to 0 eV": 0.41, "0 to 0.3 eV": 0.43, "0 to 1.5 eV": 0.47}, "shares_at_the_fermi_level_percent": {"Sb 5p": 41, "Ni 3d": 37, "Sb 5s": 9, "Te 5p": 8, "Te 5s": 1, "the rest": 4}, "states_at_the_fermi_level_per_eV_per_atom_of_its_element": {"Ni 3d": 0.45, "Sb 5s": 0.063, "Sb 5p": 0.3, "Te 5s": 0.041, "Te 5p": 0.29}}, "ground_state": {"method": "r²SCAN", "program": "our DFT code", "energy_above_hull_meV_per_atom": 7, "magnetic_order": "none"}, "notes_on_the_results": {"notes": ["Within 1.5 eV of the Fermi level the density of states, per eV and atom and averaged over about 0.1 eV, is highest (0.82) at the lower end of that range. Within 1.5 eV of the Fermi level it is lowest (0.27) at −0.65 eV."]}, "run_times": {"this_property": ["Our DFT code, r²SCAN single point with density of states (18 atoms, 162 k-points, 935-point k-mesh for the density of states): 2.3 min on 16 vCPUs (Intel Xeon)."]}}